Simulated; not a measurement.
{"reaction": "BCl(OH)2 + H2O → B(OH)3 + HCl", "what": "Protolysis in the gas: the OH of H2O takes the place of Cl on B, and that leaves with its H.", "about": "One reaction of two uncharged molecules in the gas. The first is a precursor for atomic layer or chemical vapour deposition, a fragment of one or the product of its earlier exchanges, and the other a co-reactant, etchant, by-product or radical that it may meet. Such reactions run where doses overlap, and are only analogues of those on a surface. The reaction was listed by rule, so the same pair may react faster in another way, and its molecules may never have been made. Each is taken as a monomer, though some, such as BH3 and many of Al's, dimerise. Formulas show which atoms are joined, and no multiple bonds.", "method": {"program": "PySCF 2.15.1, in Gaussian basis sets with density fitting. Elements beyond Kr have scalar-relativistic core potentials, and lighter ones no relativity.", "search": "The learned potential OrbMol-v2 searched each molecule's shapes, conformers and spins. It sought the path from random guesses with the bonds half made, and by drawing the free molecules together, and followed each saddle down on both sides. Isomers of one complex are taken to interconvert freely.", "structures": "The lowest few forms of each molecule and the lowest path's saddles were relaxed in ωB97X-D3(BJ), in def2-TZVP with def2-SVP on C and H. So were that path's intermediates, and the reactants' complex and the deepest one where the potential binds them by over 34 kJ/mol, in one whole spin. That functional also gave the harmonic vibrations (by finite differences), the dipoles, the Mayer bond orders and the Hirshfeld charges, whose free atoms are spherical, spin-restricted Hartree–Fock ones.", "energies": "Single points on those structures in def2-TZVPD, with no counterpoise correction. ωB97M-V is the main method, and each molecule has the spin that is lowest in it. Open shells are unrestricted, and so is a singlet saddle, pair's complex or molecule with a partly filled d shell, where ωB97X-D3(BJ) finds that lower. Those states were tested for stability only in that functional, from which the others start. The d⁰ molecules of Cr, Ru and Os were tested too, unless a doubt says otherwise, but are taken as open shells only where all four functionals prefer that by 8 kJ/mol or more, since exact exchange favours it. Other singlet molecules are restricted and untested. r²SCAN has no exact exchange, and usually puts barriers too low. Spin–orbit coupling is left out, but for the levels of free O, OH and halogen atoms, which are from separate first-order PBE0 runs in our DFT code.", "CCSD(T)": "On restricted Hartree–Fock orbitals with a frozen core, in def2-TZVPP, plus MP2's change on going to def2-QZVPP. It isn't extrapolated to a complete basis. Transition metals' outer s and p shells, and the d shells of Ga to Br and In to I, are correlated in these valence bases with no counterpoise correction, which overbinds their saddles and complexes (by up to 26 kJ/mol, or 39%, in a few tests in MP2).", "thermal_terms": "Ideal gases at 1 bar, of rigid rotors with unscaled harmonic vibrations, each in one conformer. The entropy of modes under about 100 cm⁻¹ is damped by Grimme's formula. All the methods share these terms.", "rates": "Transition-state theory from the free reactants over each saddle, with Eckart's tunnelling. That is in series with their meeting, as hard spheres 5 Å across, and with the products' parting, by detailed balance with such a meeting (or for a single product, with its falling apart at kT/h). They're forward rates, in the limit of high pressure, with any complex in a steady state. An error of 10 kJ/mol changes one eightfold at 300 °C. The shared entropies' error can be tenfold too, and isn't in the spread."}, "known_errors": ["Against measurements on small molecules, ωB97M-V missed three of our five marks. Its reaction enthalpies are off by 7 kJ/mol on average (8%) in 27 cases with no transition metal, which passed, and by 20 (24%) in 14 with one, which missed. Its 16 rates of abstraction are off threefold on average, which passed. Its 12 other rates are off twentyfold, and their changes between like cases by 106%, which missed. The worst are its only two of transition metals: Ti(NMe2)4 with NH3 is ten million times too slow, for no known reason, and Fe(CO)4 with H2, which changes spin, 20,000 times too fast. Its 20 activation energies are off by 7 kJ/mol (42%), which missed. In that order CCSD(T), which lacks that Ti case, is off by 6%, 16%, elevenfold, eightfold and 21%. Four more cases have no calculated rate. Nearly all the rates are of silanes and germanes, and none is of Mo, W, Ru, Rh or Ir, nor of an exchange between centres, a silylation, an addition to an oxo or a transfer of O.", "In 47 random cases with a rate, most of them small, a separate search from other random starts gave one over ten times higher in 1 (2%), by 300,000 times, and over ten times lower in 2.", "DFT refines only the potential's lowest saddle for a stage, unless that fails. "], "molecules": {"BCl(OH)2": {"spin": "singlet", "reacting_bonds": ["B–Cl 1.79 Å, order 1.18"], "charges_e": ["B +0.27"], "dipole_D": 1.09, "symmetry_number": 2}, "H2O": {"spin": "singlet", "reacting_bonds": ["H–O 0.96 Å, order 1.00"], "dipole_D": 2.05, "symmetry_number": 2}, "B(OH)3": {"spin": "singlet", "reacting_bonds": ["B–O 1.37 Å, order 1.41"], "charges_e": ["B +0.31"], "dipole_D": 0.0, "symmetry_number": 3}, "HCl": {"spin": "singlet", "reacting_bonds": ["H–Cl 1.28 Å, order 0.99"], "dipole_D": 1.26, "symmetry_number": 1}}, "reaction_enthalpy_at_298_K_kJ_mol": {"ωB97M-V": -42.7, "PW6B95-D3(BJ)": -42.9, "PBE0-D3(BJ)": -39.0, "r²SCAN-D4": -40.5, "CCSD(T)": -43.8, "range": "4.8 kJ/mol, 11% of their mean size", "signs": "agree"}, "of_which_zero_point_kJ_mol": -2.1, "reaction_entropy_at_298_K_J_mol_K": -13.6, "ωB97M-V_reaction_free_energy_at_1_bar_kJ_mol": {"100 °C": -37.6, "200 °C": -36.3, "300 °C": -35.0, "400 °C": -33.7}, "paths": [{"whole_spin": "singlet", "tries": 312, "path": "The lowest found. A lower one may exist.", "stages": [{"saddle_between": "the reactants' complex and the products' complex, by descents in DFT", "imaginary_mode_cm-1": "470i", "enthalpy_over_the_free_reactants_at_298_K_kJ_mol": {"ωB97M-V": 45.1, "PW6B95-D3(BJ)": 47.7, "PBE0-D3(BJ)": 40.6, "r²SCAN-D4": 35.3, "CCSD(T)": 53.4, "range": "18.1 kJ/mol, 41% of their mean size", "signs": "agree"}, "of_which_zero_point_kJ_mol": 3.0, "entropy_at_298_K_J_mol_K": -144.0, "parting": ["B–Cl 2.37 Å, order 0.52", "H–O 1.08 Å, order 0.65"], "forming": ["B–O 1.54 Å, order 0.86", "H–Cl 1.75 Å, order 0.36"], "charge_on_the_first_reactants_atoms_e": -0.24, "structure_Å": "O 0.00 0.00 0.00; H -0.22 -0.82 0.46; B 0.46 -0.18 -1.26; O 1.14 0.77 -1.97; H 1.61 1.39 -1.40; Cl 1.71 -2.19 -1.09; O -0.37 -1.04 -2.23; H 0.29 -1.88 -2.06; H -0.21 -0.73 -3.14"}], "lowest_complexes_found": [{"what": "the reactants' complex", "enthalpy_over_the_free_reactants_at_298_K_kJ_mol": {"ωB97M-V": -29.2, "PW6B95-D3(BJ)": -27.4, "PBE0-D3(BJ)": -30.4, "r²SCAN-D4": -30.7, "range": "3.3 kJ/mol, 11% of their mean size", "signs": "agree"}, "entropy_at_298_K_J_mol_K": -111.3, "parting": ["B–Cl 1.79 Å, order 1.13", "H–O 0.97 Å, order 0.97"], "forming": ["B–O 3.41 Å, order 0.00", "H–Cl 2.62 Å, order 0.04"], "charge_on_the_first_reactants_atoms_e": -0.09}]}], "rates": {"°C": [100, 200, 300, 400], "log10_rate_constant_cm3_per_molecule_and_s": {"ωB97M-V": [-20.2, -18.7, -17.7, -16.9], "PW6B95-D3(BJ)": [-20.5, -19.0, -17.9, -17.1], "PBE0-D3(BJ)": [-19.6, -18.2, -17.3, -16.6], "r²SCAN-D4": [-18.8, -17.6, -16.8, -16.2], "CCSD(T)": [-21.3, -19.6, -18.4, -17.6], "range": [2.5, 2.0, 1.6, 1.4]}, "ωB97M-V_log10_chance_per_collision": [-10.9, -9.5, -8.5, -7.8], "ωB97M-V_limited_at_300_°C_by": "a saddle", "ωB97M-V_tunnelling_factor_at_the_highest_saddle": [1.2, 1.1, 1.1, 1.0]}, "run_times": ["search over shapes, conformers and spins, with the learned potential OrbMol-v2, 4 runs (2 to 7 atoms): 10 to 27 s each on 4 vCPUs (AMD EPYC, Intel Xeon).", "ωB97X-D3(BJ) relaxations and vibrations, and single points in four functionals, in PySCF, 4 runs (2 to 7 atoms): 8 to 156 s each on 4 vCPUs (AMD EPYC, Intel Xeon).", "search for a reaction's path, with the learned potential OrbMol-v2, 2 runs (9 atoms): 170 to 299 s each on 16 vCPUs (AMD EPYC, Intel Xeon).", "ωB97X-D3(BJ) saddle search and vibrations, and single points in four functionals, in PySCF (9 atoms): 675 s on 8 vCPUs (AMD EPYC).", "ωB97X-D3(BJ) relaxation of a complex, its vibrations, and single points in four functionals, in PySCF (9 atoms): 185 s on 8 vCPUs (AMD EPYC).", "CCSD(T) in a triple-zeta basis, and MP2 in that and a quadruple-zeta one, in PySCF (9 atoms): 289 s on 8 vCPUs (AMD EPYC).", "CCSD(T) in a triple-zeta basis, and MP2 in that and a quadruple-zeta one, in PySCF, 4 runs (2 to 7 atoms): 4 to 126 s each on 4 vCPUs (AMD EPYC, Intel Xeon)."]}